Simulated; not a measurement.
{"series": "Selective deposition: Zr(NMe₂)₄ [tetrakis(dimethylamido)zirconium] on a layer of SiMe₂(NMe₂)₂ [bis(dimethylamino)dimethylsilane] on each surface", "what_changes": "the surface", "about": "These values are gathered from the members' own records, and the series may have further members that aren't given here. A pair of members is compared in the methods that have both. The methods disagree on it if two put it in opposite orders, each by more than any stated margin, and it's otherwise too close to tell if one is within that margin. Signs are counted likewise. A percentage is null where the mean size is within the margin. Agreement between methods doesn't show that they're right.", "quantities": [{"quantity": "the whole precursor's adsorption energy on the full layer, in eV", "methods_and_checks": ["Plane-wave PAW DFT on slabs in the DFT code. Learned potentials proposed the structures, r²SCAN+rVV10 converged them, and any other method is a single point on those. Energies have no zero-point terms. Each member has the fastest of its searched reactions, by transition-state theory at 250 °C and 10 Pa, so the sort can change along the series. A product can fall back until its by-product leaves, or until a further step uses it up, which is assumed to take a second. An H atom that splits off an arriving molecule on a metal is assumed not to return. The layer is one packing in a small periodic cell, on an ideal slab, and a missing molecule repeats in every cell. A real layer has a range of gaps, and boundaries and dirt, and can spread aside to make room. A co-reactant can also change it, as by hydrolysing a silane's remaining ligands. So these numbers don't say whether a real film grows. No barrier in a layer has been checked against a measurement. Forty cases on layers were searched again, from another seed and with twice the effort. In r²SCAN+rVV10, 76 bound states moved by 0.06 eV on average (5% of the binding), and three were lower by 0.2 to 0.9 eV. 126 reactions' tops moved by 0.15 eV (13% of their mean distance from the gas's level): 12 were lower by 0.2 to 1.3 eV, and 14 higher by 0.2 to 1.0. So the fastest rate at 250 °C moved over a hundredfold on 17 of 75 faces. Both searches share their potentials and their rules for sites, and can miss the same path. These are calculated steps on ideal slabs, and no forecast of whether or where a film grows, even where the methods agree. A rule that we built on such steps called 22 of 50 published cases of selective deposition rightly (44%), where always saying “no selectivity” gets 25."], "members": [{"member": "amorphous SiO₂ with 4.1 OH per nm²", "r²SCAN+rVV10": -0.73, "rev-vdW-DF2": -0.64, "optB88-vdW": -1.0, "HSE06-D3(BJ)": -0.77, "ωB97M-V": -0.81}, {"member": "bare TiN(100)", "r²SCAN+rVV10": -0.87, "rev-vdW-DF2": -0.69, "optB88-vdW": -1.01}, {"member": "bare W(110)", "r²SCAN+rVV10": -0.8, "rev-vdW-DF2": -0.67, "optB88-vdW": -0.97}, {"member": "hydroxylated monoclinic ZrO₂(-111), with 4.5 bridging OH per nm²", "r²SCAN+rVV10": -0.62, "rev-vdW-DF2": -0.54, "optB88-vdW": -0.82, "HSE06-D3(BJ)": -0.7, "ωB97M-V": -0.7}], "agreement": {"margin": 0.1, "all methods": {"on_each_member's_sign": {"agree": 4, "disagree": 0}, "on_each_pair's_order": {"agree": 2, "disagree": 0, "too_close_to_tell": 4}}, "rev-vdW-DF2 against r²SCAN+rVV10": {"on_each_member's_sign": {"agree": 4, "disagree": 0}, "on_each_pair's_order": {"agree": 2, "disagree": 0, "too_close_to_tell": 4}, "mean_difference": 0.12, "mean_absolute_difference_as_percent_of_the_mean_size": 15.9, "mean_absolute_difference_in_changes_between_members_as_percent_of_their_mean_size": 41.5}, "optB88-vdW against r²SCAN+rVV10": {"on_each_member's_sign": {"agree": 4, "disagree": 0}, "on_each_pair's_order": {"agree": 3, "disagree": 0, "too_close_to_tell": 3}, "mean_difference": -0.195, "mean_absolute_difference_as_percent_of_the_mean_size": 25.8, "mean_absolute_difference_in_changes_between_members_as_percent_of_their_mean_size": 51.2}, "HSE06-D3(BJ) against r²SCAN+rVV10": {"on_each_member's_sign": {"agree": 2, "disagree": 0}, "on_each_pair's_order": {"agree": 0, "disagree": 0, "too_close_to_tell": 1}, "mean_difference": -0.06, "mean_absolute_difference_as_percent_of_the_mean_size": 8.9, "mean_absolute_difference_in_changes_between_members_as_percent_of_their_mean_size": 36.4}, "ωB97M-V against r²SCAN+rVV10": {"on_each_member's_sign": {"agree": 2, "disagree": 0}, "on_each_pair's_order": {"agree": 1, "disagree": 0}, "mean_difference": -0.08, "mean_absolute_difference_as_percent_of_the_mean_size": 11.9, "mean_absolute_difference_in_changes_between_members_as_percent_of_their_mean_size": 0.0}}}, {"quantity": "the energy of the fastest reaction's top on the full layer, from the reactants, in eV", "methods_and_checks": ["Plane-wave PAW DFT on slabs in the DFT code. Learned potentials proposed the structures, r²SCAN+rVV10 converged them, and any other method is a single point on those. Energies have no zero-point terms. Each member has the fastest of its searched reactions, by transition-state theory at 250 °C and 10 Pa, so the sort can change along the series. A product can fall back until its by-product leaves, or until a further step uses it up, which is assumed to take a second. An H atom that splits off an arriving molecule on a metal is assumed not to return. The layer is one packing in a small periodic cell, on an ideal slab, and a missing molecule repeats in every cell. A real layer has a range of gaps, and boundaries and dirt, and can spread aside to make room. A co-reactant can also change it, as by hydrolysing a silane's remaining ligands. So these numbers don't say whether a real film grows. No barrier in a layer has been checked against a measurement. Forty cases on layers were searched again, from another seed and with twice the effort. In r²SCAN+rVV10, 76 bound states moved by 0.06 eV on average (5% of the binding), and three were lower by 0.2 to 0.9 eV. 126 reactions' tops moved by 0.15 eV (13% of their mean distance from the gas's level): 12 were lower by 0.2 to 1.3 eV, and 14 higher by 0.2 to 1.0. So the fastest rate at 250 °C moved over a hundredfold on 17 of 75 faces. Both searches share their potentials and their rules for sites, and can miss the same path. These are calculated steps on ideal slabs, and no forecast of whether or where a film grows, even where the methods agree. A rule that we built on such steps called 22 of 50 published cases of selective deposition rightly (44%), where always saying “no selectivity” gets 25."], "members": [{"member": "amorphous SiO₂ with 4.1 OH per nm²", "note": "O–H* + Zr(NMe₂)₄ → O–Zr(NMe₂)₃* + HNMe₂.", "r²SCAN+rVV10": -0.25, "rev-vdW-DF2": 0.04, "optB88-vdW": -0.41, "HSE06-D3(BJ)": -0.08, "ωB97M-V": -0.39}, {"member": "bare TiN(100)", "note": "[C₄H₁₂NSi]* + Zr(NMe₂)₄ → NMe₂* + [C₄H₁₂NSi]Zr(NMe₂)₃*, where the inhibitor's group is in square brackets. Its top is a constrained structure, and no saddle. Somewhere on its path other bonds changed too, or an inhibitor was pushed up.", "r²SCAN+rVV10": 1.96, "rev-vdW-DF2": 2.28, "optB88-vdW": 2.0}, {"member": "bare W(110)", "note": "Zr(NMe₂)₄ → C₈H₂₃N₄Zr* + H*, by C–H scission, where the product has changes beyond this equation (1 more C–H bond parted). Somewhere on its path other bonds changed too, or an inhibitor was pushed up.", "r²SCAN+rVV10": 0.71, "rev-vdW-DF2": 0.93, "optB88-vdW": 0.75}, {"member": "hydroxylated monoclinic ZrO₂(-111), with 4.5 bridging OH per nm²", "note": "O–[C₄H₁₂NSi]* + Zr(NMe₂)₄ → O–Zr(NMe₂)₃* + [C₄H₁₂NSi]NMe₂*, where the inhibitor's group is in square brackets. Its top is a constrained structure, and no saddle.", "rev-vdW-DF2": 3.54, "optB88-vdW": 3.15, "HSE06-D3(BJ)": 3.33, "ωB97M-V": 2.93}]}, {"quantity": "the whole precursor's adsorption energy on the layer with one molecule missing, in eV", "methods_and_checks": ["Plane-wave PAW DFT on slabs in the DFT code. Learned potentials proposed the structures, r²SCAN+rVV10 converged them, and any other method is a single point on those. Energies have no zero-point terms. Each member has the fastest of its searched reactions, by transition-state theory at 250 °C and 10 Pa, so the sort can change along the series. A product can fall back until its by-product leaves, or until a further step uses it up, which is assumed to take a second. An H atom that splits off an arriving molecule on a metal is assumed not to return. The layer is one packing in a small periodic cell, on an ideal slab, and a missing molecule repeats in every cell. A real layer has a range of gaps, and boundaries and dirt, and can spread aside to make room. A co-reactant can also change it, as by hydrolysing a silane's remaining ligands. So these numbers don't say whether a real film grows. No barrier in a layer has been checked against a measurement. Forty cases on layers were searched again, from another seed and with twice the effort. In r²SCAN+rVV10, 76 bound states moved by 0.06 eV on average (5% of the binding), and three were lower by 0.2 to 0.9 eV. 126 reactions' tops moved by 0.15 eV (13% of their mean distance from the gas's level): 12 were lower by 0.2 to 1.3 eV, and 14 higher by 0.2 to 1.0. So the fastest rate at 250 °C moved over a hundredfold on 17 of 75 faces. Both searches share their potentials and their rules for sites, and can miss the same path. These are calculated steps on ideal slabs, and no forecast of whether or where a film grows, even where the methods agree. A rule that we built on such steps called 22 of 50 published cases of selective deposition rightly (44%), where always saying “no selectivity” gets 25."], "members": [{"member": "amorphous SiO₂ with 4.1 OH per nm²", "r²SCAN+rVV10": -0.77, "rev-vdW-DF2": -0.69, "optB88-vdW": -1.14, "HSE06-D3(BJ)": -0.92, "ωB97M-V": -0.9}, {"member": "bare TiN(100)", "r²SCAN+rVV10": -3.22, "rev-vdW-DF2": -2.71, "optB88-vdW": -3.05}, {"member": "bare W(110)", "r²SCAN+rVV10": -2.53, "rev-vdW-DF2": -2.06, "optB88-vdW": -2.22}, {"member": "hydroxylated monoclinic ZrO₂(-111), with 4.5 bridging OH per nm²", "r²SCAN+rVV10": -2.08, "rev-vdW-DF2": -1.56, "optB88-vdW": -2.06, "HSE06-D3(BJ)": -2.18, "ωB97M-V": -2.36}], "agreement": {"margin": 0.1, "all methods": {"on_each_member's_sign": {"agree": 4, "disagree": 0}, "on_each_pair's_order": {"agree": 6, "disagree": 0}}, "rev-vdW-DF2 against r²SCAN+rVV10": {"on_each_member's_sign": {"agree": 4, "disagree": 0}, "on_each_pair's_order": {"agree": 6, "disagree": 0}, "mean_difference": 0.395, "mean_absolute_difference_as_percent_of_the_mean_size": 18.4, "mean_absolute_difference_in_changes_between_members_as_percent_of_their_mean_size": 17.4}, "optB88-vdW against r²SCAN+rVV10": {"on_each_member's_sign": {"agree": 4, "disagree": 0}, "on_each_pair's_order": {"agree": 6, "disagree": 0}, "mean_difference": 0.0325, "mean_absolute_difference_as_percent_of_the_mean_size": 10.1, "mean_absolute_difference_in_changes_between_members_as_percent_of_their_mean_size": 28.1}, "HSE06-D3(BJ) against r²SCAN+rVV10": {"on_each_member's_sign": {"agree": 2, "disagree": 0}, "on_each_pair's_order": {"agree": 1, "disagree": 0}, "mean_difference": -0.125, "mean_absolute_difference_as_percent_of_the_mean_size": 8.8, "mean_absolute_difference_in_changes_between_members_as_percent_of_their_mean_size": 3.8}, "ωB97M-V against r²SCAN+rVV10": {"on_each_member's_sign": {"agree": 2, "disagree": 0}, "on_each_pair's_order": {"agree": 1, "disagree": 0}, "mean_difference": -0.205, "mean_absolute_difference_as_percent_of_the_mean_size": 14.4, "mean_absolute_difference_in_changes_between_members_as_percent_of_their_mean_size": 11.5}}}, {"quantity": "the energy of the fastest reaction's top on the layer with one molecule missing, from the reactants, in eV", "methods_and_checks": ["Plane-wave PAW DFT on slabs in the DFT code. Learned potentials proposed the structures, r²SCAN+rVV10 converged them, and any other method is a single point on those. Energies have no zero-point terms. Each member has the fastest of its searched reactions, by transition-state theory at 250 °C and 10 Pa, so the sort can change along the series. A product can fall back until its by-product leaves, or until a further step uses it up, which is assumed to take a second. An H atom that splits off an arriving molecule on a metal is assumed not to return. The layer is one packing in a small periodic cell, on an ideal slab, and a missing molecule repeats in every cell. A real layer has a range of gaps, and boundaries and dirt, and can spread aside to make room. A co-reactant can also change it, as by hydrolysing a silane's remaining ligands. So these numbers don't say whether a real film grows. No barrier in a layer has been checked against a measurement. Forty cases on layers were searched again, from another seed and with twice the effort. In r²SCAN+rVV10, 76 bound states moved by 0.06 eV on average (5% of the binding), and three were lower by 0.2 to 0.9 eV. 126 reactions' tops moved by 0.15 eV (13% of their mean distance from the gas's level): 12 were lower by 0.2 to 1.3 eV, and 14 higher by 0.2 to 1.0. So the fastest rate at 250 °C moved over a hundredfold on 17 of 75 faces. Both searches share their potentials and their rules for sites, and can miss the same path. These are calculated steps on ideal slabs, and no forecast of whether or where a film grows, even where the methods agree. A rule that we built on such steps called 22 of 50 published cases of selective deposition rightly (44%), where always saying “no selectivity” gets 25."], "members": [{"member": "amorphous SiO₂ with 4.1 OH per nm²", "note": "O–H* + Zr(NMe₂)₄ → O–Zr(NMe₂)₃* + HNMe₂. It's taken to have no barrier, which DFT didn't test."}, {"member": "bare TiN(100)", "note": "Zr(NMe₂)₄ → C₈H₂₃N₄Zr* + H*, by C–H scission, on the face's metal atoms.", "r²SCAN+rVV10": -1.89, "rev-vdW-DF2": -1.31, "optB88-vdW": -1.63}, {"member": "bare W(110)", "note": "Zr(NMe₂)₄ → C₈H₂₃N₄Zr* + H*, by C–H scission.", "r²SCAN+rVV10": -2.16, "rev-vdW-DF2": -1.72, "optB88-vdW": -1.8}, {"member": "hydroxylated monoclinic ZrO₂(-111), with 4.5 bridging OH per nm²", "note": "O–H* + Zr(NMe₂)₄ → O–Zr(NMe₂)₃* + HNMe₂.", "r²SCAN+rVV10": -1.64, "rev-vdW-DF2": -1.09, "optB88-vdW": -1.55, "HSE06-D3(BJ)": -1.73, "ωB97M-V": -1.86}], "agreement": {"margin": 0.1, "all methods": {"on_each_member's_sign": {"agree": 3, "disagree": 0}, "on_each_pair's_order": {"agree": 2, "disagree": 0, "too_close_to_tell": 1}}, "rev-vdW-DF2 against r²SCAN+rVV10": {"on_each_member's_sign": {"agree": 3, "disagree": 0}, "on_each_pair's_order": {"agree": 3, "disagree": 0}, "mean_difference": 0.523, "mean_absolute_difference_as_percent_of_the_mean_size": 27.6, "mean_absolute_difference_in_changes_between_members_as_percent_of_their_mean_size": 26.9}, "optB88-vdW against r²SCAN+rVV10": {"on_each_member's_sign": {"agree": 3, "disagree": 0}, "on_each_pair's_order": {"agree": 2, "disagree": 0, "too_close_to_tell": 1}, "mean_difference": 0.237, "mean_absolute_difference_as_percent_of_the_mean_size": 12.5, "mean_absolute_difference_in_changes_between_members_as_percent_of_their_mean_size": 51.9}}}]}